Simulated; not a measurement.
{"material": "R-3 ZnPtF₆(01-12) on R3m InGaZnO₄(11-20)", "family": "junctions of semiconductors and insulators", "design": {"substrate": "InGaZnO4", "film": "ZnPtF6", "fit": 1}, "method": "One abrupt interface between two stoichiometric slabs in vacuum, at 0 K, with the film strained to the substrate. Indices are on the axes of each space group's standard setting. Each crystal was relaxed beforehand in r²SCAN+rVV10 in VASP. The learned potential PET-MAD ranked its faces and endings, and with D3 chose the arrangement, and but for magnetic metals and some other magnets set the film's thinning and inner displacements and each slab's far face, which DFT holds as they are. r²SCAN+rVV10 in our DFT code (PAW, 480 eV, dipole correction) relaxed up to 6 Å on each side of the interface, and the same atoms of each slab alone, for up to three pairs of endings. The values are those of the pair with the highest work of separation less the cost of its two cuts, which is the potential's less what the bare slabs gain in DFT. Band edges are those of the unstrained bulk crystals in HSE06, plus any spin–orbit shift from r²SCAN in VASP, lined up by the atoms' potentials in each slab's middle, and followed to the interface along any field there.", "check_against_measurements": {"summary": "The valence offsets were compared with published measurements on 103 pairs, whatever face was measured, and the conduction offsets on 40, many of them derived from measured gaps. They were 0.91 and 0.93 eV off (root mean square). Half of the valence offsets were within 0.38 eV, but 19 missed by over 1 eV, and the worst by 3.9 eV. Sorted afterwards, those with a face that is said to be made neutral by a partly filled plane, or with a warning of a field, did no better than predicting no change, and those with a gap of over 6 eV were about 1.2 eV off. The work and the dipole are unchecked. About a fifth of the library was added after this comparison: most of its magnets, ordered alloys and semimetals, every crystal of over 24 atoms, and those with Pr, Nd or a noble gas.", "properties": {"valence offset": {"bar": "missed, with a mean error in a change of 0.92 eV, against a bar of 0.35 and 1.76 for predicting no change", "least_change_taken_as_resolved": "0.95 eV"}, "conduction offset": {"bar": "missed, with a mean error in a change of 0.70 eV, against a bar of 0.35 and 1.42 for predicting no change", "least_change_taken_as_resolved": "0.95 eV"}}}, "known_limit": "Our DFT code often warns that a k-mesh, which is shifted off Γ, lacks the crystal's symmetry. For 107 bulk crystals with that warning, the HSE06 gaps were within 0.1 eV of VASP's. Its effect on the slabs is untested.", "warnings": ["InGaZnO₄ is a small ordered cell, which stands for a crystal whose mixed atoms are usually disordered. Its gap and band edges may differ from a random one's by a few tenths of an eV.", "Nothing tests how far the two crystals would react in time, or whether this interface could be grown. Other faces, endings or oxygen contents can give very different values."], "caution": "Some of these results are doubtful; see the notes after them.", "substrate": {"formula": "InGaZnO4", "space_group": "R3m", "lattice_lengths_A": [3.31, 3.31, 25.721], "face": "(11-20)", "cells_in_the_ending": 1, "outer_planes_before_relaxing": "InGaZnO₄, InGaZnO₄ at 1.7 Å", "on_the_relaxed_bare_face": "each element's outermost atom lies at a depth of 0.0 Å for O, 0.3 Å for In, 0.3 Å for Ga and 0.4 Å for Zn", "hse06_gap_eV": 2.99, "r2scan_rvv10_gap_without_spin_orbit_coupling_eV": 1.71, "spin_orbit_coupling_included": true, "bare_ionisation_energy_eV": 7.15, "bare_electron_affinity_eV": 4.16}, "film": {"formula": "ZnPtF6", "space_group": "R-3", "lattice_lengths_A": [4.885, 4.885, 13.763], "face": "(01-12)", "cells_in_the_ending": 1, "outer_planes_before_relaxing": "F, F₂ at 1.2 Å, ZnPt at 1.8 Å, F₂ at 2.4 Å (the cut goes through a plane of F₂, and leaves it partly filled, with F)", "on_the_relaxed_bare_face": "each element's outermost atom lies at a depth of 0.0 Å for F, 1.7 Å for Pt and 1.9 Å for Zn", "note": "The lattice lengths are the unstrained crystal's, and the bare levels the strained film's.", "hse06_gap_eV": 4.27, "r2scan_rvv10_gap_without_spin_orbit_coupling_eV": 2.73, "spin_orbit_coupling_included": true, "bare_ionisation_energy_eV": 10.3, "bare_electron_affinity_eV": 6.03}, "fit": "4 cells of ZnPtF₆(01-12) on 2 of InGaZnO₄(11-20), with [2-1-10] along [2-201], in 98.3 Å² and 314 atoms; the film is strained by −2.8% and −3.9% in the plane and +1.7% along its normal", "values": {"valence_offset_eV": -1.78, "conduction_offset_eV": -0.5, "work_of_separation_J_per_m2": 0.55, "shortest_distance_across_A": 1.9, "interface_dipole_eV": 1.36, "alignment": "staggered (type II), with the lower conduction edge in ZnPtF₆ and the higher valence edge in InGaZnO₄"}, "standard_errors": {}, "definitions": {"valence_offset_eV": "The film's valence edge less the substrate's.", "conduction_offset_eV": "The film's conduction edge less the substrate's.", "work_of_separation_J_per_m2": "The energy to part the interface into two relaxed slabs, with the film still strained.", "shortest_distance_across_A": "The shortest distance between an atom of the substrate and one of the film.", "interface_dipole_eV": "How far joining raises the film's levels against the substrate's, from where a common vacuum level puts them."}, "search": ["the learned potential PET-MAD, with D3's dispersion, relaxed 32 placings, and has a work of separation of 0.60 J/m² for this one", "InGaZnO₄ ends, before relaxing and in one cell of its face, in InGaZnO₄, InGaZnO₄ at 1.7 Å", "ZnPtF₆ ends, before relaxing and in one cell of its face, in F, F₂ at 1.2 Å, ZnPt at 1.8 Å, F₂ at 2.4 Å (the cut goes through a plane of F₂, and leaves it partly filled, with F)"], "other_endings": [], "bonding": "shortest distance across 1.90 Å (Zn–O, the film's atom first); contacts within 1.17 times their covalent radii and 0.7 Å of both atoms' shortest: Zn–O 1.0 per nm² at 1.90 Å, F–In 2.0 per nm² at 2.15–2.24 Å", "structure": {"cell_A": [[-3.822, 8.574, 0.0], [-11.466, 0.0, 0.0], [0.0, 0.0, 50.4]], "symbols": "Zn In Ga O O O O Zn In Ga O O O O Zn In Ga O O O O Zn In Ga O O O O Zn In Ga O O O O Zn In Ga O O O O Zn In Ga O O O O Zn In Ga O O O O Zn In Ga O O O O Zn In Ga O O O O Zn In Ga O O O O Zn In Ga O O O O Zn In Ga O O O O Zn In Ga O O O O Zn In Ga O O O O Zn In Ga O O O O Zn In Ga O O O O Zn In Ga O O O O Zn In Ga O O O O Zn In Ga O O O O Zn In Ga O O O O Zn In Ga O O O O F F F Zn Pt F F F F F F Zn Pt F F F F F F Zn Pt F F F F F F Zn Pt F F F F F F Zn Pt F F F F F F Zn Pt F F F F F F Zn Pt F F F F F F Zn Pt F F F F F F Zn Pt F F F F F F Zn Pt F F F F F F Zn Pt F F F F F F Zn Pt F F F F F F Zn Pt F F F F F F Zn Pt F F F F F F Zn Pt F F F F F F Zn Pt F F F F F F Zn Pt F F F F F F Zn Pt F F F F F F Zn Pt F F F F F F Zn Pt F F F", "substrate_atoms": 154, "positions_from_the_learned_potential_A": [[-11.1, 0.28, 7.31], [-3.8, 3.44, 7.2], [-13.57, 6.02, 7.21], [-3.95, 5.73, 7.08], [-13.36, 7.83, 6.97], [-13.31, 4.18, 6.94], [-11.15, 2.14, 7.05], [-6.64, 8.57, 8.59], [-12.4, 3.05, 8.61], [-10.54, 6.09, 8.69], [-12.43, 6.1, 8.76], [-10.44, 8.07, 8.58], [-4.85, 4.14, 8.93], [-2.82, 2.0, 8.61], [-15.27, 8.55, 10.36], [-3.82, 2.96, 10.37], [-13.38, 6.05, 10.37], [-3.82, 6.18, 10.35], [-13.33, 8.07, 10.31], [-1.95, 4.1, 10.34], [-11.49, 1.94, 10.34], [-2.87, 0.01, 12.0], [-12.42, 3.03, 12.0], [-10.51, 6.06, 12.0], [-12.42, 6.07, 12.0], [-10.51, 8.02, 12.0], [-4.78, 4.11, 12.0], [-2.87, 1.97, 12.0], [-11.47, 0.01, 13.65], [-3.82, 3.03, 13.65], [-13.38, 6.06, 13.65], [-3.82, 6.07, 13.65], [-13.38, 8.02, 13.65], [-1.91, 4.11, 13.65], [-11.47, 1.97, 13.65], [-2.87, 0.01, 15.31], [-12.42, 3.03, 15.31], [-10.51, 6.06, 15.31], [-12.42, 6.07, 15.31], [-10.51, 8.02, 15.31], [-4.78, 4.11, 15.31], [-2.87, 1.97, 15.31], [-11.47, 0.01, 16.96], [-3.82, 3.03, 16.96], [-13.38, 6.06, 16.96], [-3.82, 6.07, 16.96], [-13.38, 8.02, 16.96], [-1.91, 4.11, 16.96], [-11.47, 1.97, 16.96], [-2.87, 0.01, 18.62], [-12.42, 3.03, 18.62], [-10.51, 6.06, 18.62], [-12.42, 6.07, 18.62], [-10.51, 8.02, 18.62], [-4.78, 4.11, 18.62], [-2.87, 1.97, 18.62], [-3.81, 8.55, 20.28], [-3.82, 2.95, 20.28], [-13.38, 6.05, 20.25], [-3.82, 6.16, 20.24], [-13.34, 8.07, 20.3], [-1.94, 4.09, 20.27], [-11.49, 1.93, 20.24], [-2.87, 0.0, 22.08], [-12.4, 3.04, 22.02], [-10.53, 6.1, 21.9], [-12.41, 6.11, 21.85], [-10.46, 8.08, 22.02], [-4.85, 4.09, 21.71], [-2.82, 2.01, 22.0], [-11.17, 0.21, 23.31], [-3.77, 3.38, 23.52], [-13.5, 5.98, 23.44], [-3.85, 5.64, 23.43], [-13.41, 7.81, 23.65], [-13.21, 4.17, 23.71], [-11.14, 2.06, 23.45], [-5.37, 0.28, 7.31], [-9.53, 3.44, 7.2], [-7.84, 6.02, 7.21], [-9.68, 5.73, 7.08], [-7.63, 7.83, 6.97], [-7.58, 4.18, 6.94], [-5.42, 2.14, 7.05], [-12.37, 8.57, 8.59], [-6.66, 3.05, 8.61], [-4.81, 6.09, 8.69], [-6.7, 6.1, 8.76], [-4.71, 8.07, 8.58], [-10.59, 4.14, 8.93], [-8.55, 2.0, 8.61], [-9.53, 8.55, 10.36], [-9.55, 2.96, 10.37], [-7.65, 6.05, 10.37], [-9.55, 6.18, 10.35], [-7.6, 8.07, 10.31], [-7.68, 4.1, 10.34], [-5.75, 1.94, 10.34], [-8.6, 0.01, 12.0], [-6.69, 3.03, 12.0], [-4.78, 6.06, 12.0], [-6.69, 6.07, 12.0], [-4.78, 8.02, 12.0], [-10.51, 4.11, 12.0], [-8.6, 1.97, 12.0], [-5.73, 0.01, 13.65], [-9.55, 3.03, 13.65], [-7.64, 6.06, 13.65], [-9.55, 6.07, 13.65], [-7.64, 8.02, 13.65], [-7.64, 4.11, 13.65], [-5.73, 1.97, 13.65], [-8.6, 0.01, 15.31], [-6.69, 3.03, 15.31], [-4.78, 6.06, 15.31], [-6.69, 6.07, 15.31], [-4.78, 8.02, 15.31], [-10.51, 4.11, 15.31], [-8.6, 1.97, 15.31], [-5.73, 0.01, 16.96], [-9.55, 3.03, 16.96], [-7.64, 6.06, 16.96], [-9.55, 6.07, 16.96], [-7.64, 8.02, 16.96], [-7.64, 4.11, 16.96], [-5.73, 1.97, 16.96], [-8.6, 0.01, 18.62], [-6.69, 3.03, 18.62], [-4.78, 6.06, 18.62], [-6.69, 6.07, 18.62], [-4.78, 8.02, 18.62], [-10.51, 4.11, 18.62], [-8.6, 1.97, 18.62], [-9.54, 8.55, 20.3], [-9.55, 2.95, 20.27], [-7.65, 6.04, 20.25], [-9.54, 6.18, 20.24], [-7.6, 8.07, 20.3], [-7.67, 4.08, 20.26], [-5.75, 1.93, 20.24], [-12.39, 8.56, 22.07], [-6.65, 2.99, 22.03], [-4.8, 6.04, 21.9], [-6.67, 6.1, 21.83], [-4.75, 8.03, 22.01], [-10.59, 4.14, 21.68], [-8.56, 1.98, 21.99], [-5.54, 0.19, 23.58], [-9.54, 3.42, 23.42], [-7.8, 6.01, 23.38], [-9.64, 5.77, 23.45], [-7.68, 7.82, 23.63], [-7.57, 4.17, 23.59], [-5.44, 2.1, 23.58], [-11.42, 1.88, 43.46], [-5.06, 2.11, 42.36], [-2.36, 2.44, 42.4], [-3.85, 3.39, 41.54], [-11.99, 2.43, 41.74], [-3.46, 0.29, 41.11], [-0.74, 0.6, 41.14], [-12.59, 2.98, 39.92], [-3.82, 2.62, 39.73], [-2.28, 0.78, 38.63], [-10.99, 1.07, 38.63], [-1.04, 2.21, 38.03], [-4.39, 3.25, 37.98], [-2.56, 3.3, 37.38], [-4.53, 1.42, 37.36], [-6.83, 8.1, 36.21], [-0.93, 1.41, 36.12], [-12.77, 3.82, 34.97], [-3.3, 1.92, 34.95], [-4.81, 3.06, 34.33], [-1.47, 1.99, 34.33], [-11.1, 2.04, 33.71], [-1.61, 0.16, 33.7], [-2.0, 2.55, 32.54], [-4.7, 2.29, 32.46], [-3.17, 0.41, 31.3], [-0.38, 0.66, 31.29], [-1.89, 1.78, 30.67], [-5.23, 2.87, 30.68], [-3.4, 2.9, 30.02], [-12.13, 3.19, 30.04], [-7.75, 7.79, 28.94], [-1.8, 1.06, 28.69], [-2.24, 3.42, 27.36], [-4.26, 1.57, 27.51], [-5.82, 2.71, 27.1], [-2.42, 1.54, 26.89], [-12.04, 1.45, 26.24], [-6.46, 8.26, 26.4], [-3.05, 1.94, 25.1], [-13.33, 6.16, 43.46], [-6.97, 6.39, 42.36], [-4.27, 6.73, 42.4], [-5.76, 7.68, 41.54], [-13.9, 6.71, 41.74], [-5.37, 4.58, 41.11], [-2.65, 4.88, 41.14], [-14.5, 7.27, 39.92], [-5.73, 6.91, 39.73], [-4.19, 5.06, 38.63], [-12.91, 5.36, 38.63], [-2.95, 6.49, 38.03], [-6.3, 7.53, 37.98], [-4.47, 7.59, 37.38], [-6.44, 5.71, 37.36], [-4.92, 3.81, 36.21], [-2.84, 5.7, 36.12], [-14.69, 8.1, 34.97], [-5.21, 6.21, 34.95], [-6.72, 7.35, 34.33], [-3.38, 6.27, 34.33], [-13.01, 6.33, 33.71], [-3.52, 4.45, 33.7], [-3.91, 6.84, 32.54], [-6.61, 6.58, 32.46], [-5.08, 4.7, 31.3], [-2.29, 4.95, 31.29], [-3.79, 6.05, 30.63], [-7.14, 7.16, 30.69], [-5.31, 7.18, 30.03], [-14.03, 7.49, 30.0], [-5.76, 3.48, 28.9], [-3.59, 5.29, 28.63], [-4.19, 7.61, 27.54], [-6.19, 5.72, 27.71], [-7.64, 6.91, 27.2], [-4.43, 5.79, 26.9], [-2.61, 5.82, 26.13], [-4.64, 3.97, 26.17], [-5.43, 6.31, 25.34], [-8.55, 8.31, 43.46], [-13.66, 8.54, 42.36], [-7.13, 0.3, 42.4], [-8.63, 1.25, 41.54], [-5.3, 0.28, 41.74], [-12.06, 6.72, 41.11], [-9.34, 7.03, 41.14], [-5.9, 0.84, 39.92], [-8.59, 0.47, 39.73], [-10.88, 7.21, 38.63], [-8.13, 7.5, 38.63], [-5.82, 0.06, 38.03], [-9.16, 1.1, 37.98], [-7.34, 1.16, 37.38], [-13.13, 7.85, 37.36], [-11.61, 5.96, 36.21], [-9.53, 7.84, 36.12], [-6.09, 1.67, 34.97], [-11.9, 8.35, 34.95], [-9.59, 0.92, 34.33], [-10.07, 8.42, 34.33], [-8.24, 8.47, 33.71], [-10.21, 6.59, 33.7], [-6.78, 0.41, 32.54], [-9.47, 0.15, 32.46], [-11.77, 6.84, 31.3], [-8.98, 7.09, 31.29], [-10.49, 8.2, 30.64], [-10.01, 0.72, 30.69], [-8.19, 0.75, 30.02], [-5.43, 1.04, 30.02], [-12.51, 5.63, 28.92], [-10.57, 7.39, 28.66], [-6.93, 1.19, 27.47], [-12.84, 7.9, 27.3], [-10.59, 0.49, 27.19], [-10.95, 7.95, 26.81], [-9.08, 7.9, 26.28], [-11.29, 6.13, 26.16], [-7.28, 0.02, 24.97], [-6.64, 4.02, 43.46], [-11.75, 4.25, 42.36], [-9.05, 4.58, 42.4], [-10.54, 5.54, 41.54], [-7.21, 4.57, 41.74], [-10.15, 2.44, 41.11], [-7.43, 2.74, 41.14], [-7.81, 5.12, 39.92], [-10.51, 4.76, 39.73], [-8.97, 2.92, 38.63], [-6.22, 3.22, 38.63], [-7.73, 4.35, 38.03], [-11.08, 5.39, 37.98], [-9.25, 5.45, 37.38], [-11.22, 3.56, 37.36], [-9.7, 1.67, 36.21], [-7.62, 3.56, 36.12], [-8.0, 5.96, 34.97], [-9.99, 4.07, 34.95], [-11.5, 5.2, 34.33], [-8.15, 4.13, 34.33], [-6.33, 4.18, 33.71], [-8.3, 2.3, 33.7], [-8.69, 4.7, 32.54], [-11.38, 4.44, 32.46], [-9.85, 2.56, 31.3], [-7.07, 2.81, 31.29], [-8.58, 3.94, 30.7], [-11.92, 5.01, 30.68], [-10.09, 5.04, 30.03], [-7.35, 5.34, 30.04], [-10.56, 1.35, 28.92], [-8.42, 3.14, 28.79], [-8.99, 5.51, 27.57], [-11.03, 3.66, 27.7], [-12.5, 4.91, 27.1], [-9.19, 3.64, 27.07], [-7.37, 3.68, 26.36], [-9.36, 1.81, 26.41], [-10.05, 4.09, 25.4]], "relaxed_positions_A": [[-11.1, 0.28, 7.31], [-3.8, 3.44, 7.2], [-13.57, 6.02, 7.21], [-3.95, 5.73, 7.08], [-13.36, 7.83, 6.97], [-13.31, 4.18, 6.94], [-11.15, 2.14, 7.05], [-6.64, 8.57, 8.59], [-12.4, 3.05, 8.61], [-10.54, 6.09, 8.69], [-12.43, 6.1, 8.76], [-10.44, 8.07, 8.58], [-4.85, 4.14, 8.93], [-2.82, 2.0, 8.61], [-15.27, 8.55, 10.36], [-3.82, 2.96, 10.37], [-13.38, 6.05, 10.37], [-3.82, 6.18, 10.35], [-13.33, 8.07, 10.31], [-1.95, 4.1, 10.34], [-11.49, 1.94, 10.34], [-2.87, 0.01, 12.0], [-12.42, 3.03, 12.0], [-10.51, 6.06, 12.0], [-12.42, 6.07, 12.0], [-10.51, 8.02, 12.0], [-4.78, 4.11, 12.0], [-2.87, 1.97, 12.0], [-11.47, 0.01, 13.65], [-3.82, 3.03, 13.65], [-13.38, 6.06, 13.65], [-3.82, 6.07, 13.65], [-13.38, 8.02, 13.65], [-1.91, 4.11, 13.65], [-11.47, 1.97, 13.65], [-2.87, 0.01, 15.31], [-12.42, 3.03, 15.31], [-10.51, 6.06, 15.31], [-12.42, 6.07, 15.31], [-10.51, 8.02, 15.31], [-4.78, 4.11, 15.31], [-2.87, 1.97, 15.31], [-11.47, 0.01, 16.96], [-3.82, 3.03, 16.96], [-13.38, 6.06, 16.96], [-3.82, 6.07, 16.96], [-13.38, 8.02, 16.96], [-1.91, 4.11, 16.96], [-11.47, 1.97, 16.96], [-2.87, 0.01, 18.62], [-12.42, 3.03, 18.62], [-10.51, 6.06, 18.62], [-12.42, 6.07, 18.62], [-10.51, 8.02, 18.62], [-4.78, 4.11, 18.62], [-2.87, 1.97, 18.62], [-3.81, 8.57, 20.25], [-3.8, 2.98, 20.27], [-13.38, 6.06, 20.25], [-3.82, 6.12, 20.26], [-13.35, 8.07, 20.31], [-1.92, 4.1, 20.31], [-11.49, 1.95, 20.27], [-2.82, 0.03, 22.05], [-12.38, 3.06, 22.02], [-10.5, 6.12, 21.88], [-12.38, 6.15, 21.85], [-10.43, 8.12, 22.01], [-4.83, 4.05, 21.8], [-2.83, 2.04, 22.05], [-11.13, 0.24, 23.27], [-3.69, 3.46, 23.53], [-13.44, 6.03, 23.44], [-3.79, 5.69, 23.41], [-13.37, 7.85, 23.69], [-13.13, 4.23, 23.78], [-11.13, 2.09, 23.46], [-5.37, 0.28, 7.31], [-9.53, 3.44, 7.2], [-7.84, 6.02, 7.21], [-9.68, 5.73, 7.08], [-7.63, 7.83, 6.97], [-7.58, 4.18, 6.94], [-5.42, 2.14, 7.05], [-12.37, 8.57, 8.59], [-6.66, 3.05, 8.61], [-4.81, 6.09, 8.69], [-6.7, 6.1, 8.76], [-4.71, 8.07, 8.58], [-10.59, 4.14, 8.93], [-8.55, 2.0, 8.61], [-9.53, 8.55, 10.36], [-9.55, 2.96, 10.37], [-7.65, 6.05, 10.37], [-9.55, 6.18, 10.35], [-7.6, 8.07, 10.31], [-7.68, 4.1, 10.34], [-5.75, 1.94, 10.34], [-8.6, 0.01, 12.0], [-6.69, 3.03, 12.0], [-4.78, 6.06, 12.0], [-6.69, 6.07, 12.0], [-4.78, 8.02, 12.0], [-10.51, 4.11, 12.0], [-8.6, 1.97, 12.0], [-5.73, 0.01, 13.65], [-9.55, 3.03, 13.65], [-7.64, 6.06, 13.65], [-9.55, 6.07, 13.65], [-7.64, 8.02, 13.65], [-7.64, 4.11, 13.65], [-5.73, 1.97, 13.65], [-8.6, 0.01, 15.31], [-6.69, 3.03, 15.31], [-4.78, 6.06, 15.31], [-6.69, 6.07, 15.31], [-4.78, 8.02, 15.31], [-10.51, 4.11, 15.31], [-8.6, 1.97, 15.31], [-5.73, 0.01, 16.96], [-9.55, 3.03, 16.96], [-7.64, 6.06, 16.96], [-9.55, 6.07, 16.96], [-7.64, 8.02, 16.96], [-7.64, 4.11, 16.96], [-5.73, 1.97, 16.96], [-8.6, 0.01, 18.62], [-6.69, 3.03, 18.62], [-4.78, 6.06, 18.62], [-6.69, 6.07, 18.62], [-4.78, 8.02, 18.62], [-10.51, 4.11, 18.62], [-8.6, 1.97, 18.62], [-9.52, 8.57, 20.25], [-9.55, 2.96, 20.24], [-7.64, 6.06, 20.24], [-9.53, 6.19, 20.24], [-7.58, 8.07, 20.32], [-7.67, 4.09, 20.28], [-5.74, 1.95, 20.29], [-12.37, 8.57, 22.04], [-6.66, 3.04, 21.98], [-4.77, 6.05, 21.91], [-6.63, 6.06, 21.82], [-4.73, 8.03, 22.01], [-10.57, 4.16, 21.68], [-8.53, 1.99, 22.0], [-5.47, 0.14, 23.47], [-9.51, 3.42, 23.37], [-7.74, 6.0, 23.36], [-9.57, 5.82, 23.42], [-7.6, 7.83, 23.62], [-7.52, 4.15, 23.63], [-5.43, 2.1, 23.87], [-11.47, 1.8, 43.28], [-5.12, 2.03, 42.19], [-2.41, 2.36, 42.22], [-3.91, 3.32, 41.36], [-12.04, 2.35, 41.57], [-3.52, 0.22, 40.94], [-0.8, 0.52, 40.97], [-12.65, 2.9, 39.75], [-3.87, 2.54, 39.56], [-2.33, 0.7, 38.46], [-11.05, 1.0, 38.45], [-1.1, 2.13, 37.86], [-4.44, 3.17, 37.81], [-2.61, 3.23, 37.2], [-4.59, 1.34, 37.19], [-6.89, 8.02, 36.03], [-0.98, 1.34, 35.95], [-12.83, 3.74, 34.79], [-3.35, 1.85, 34.78], [-4.86, 2.98, 34.15], [-1.52, 1.91, 34.16], [-11.16, 1.96, 33.54], [-1.67, 0.08, 33.53], [-2.06, 2.48, 32.37], [-4.75, 2.22, 32.28], [-3.22, 0.33, 31.13], [-0.43, 0.58, 31.11], [-1.97, 1.72, 30.49], [-5.3, 2.8, 30.48], [-3.47, 2.84, 29.84], [-12.18, 3.12, 29.88], [-7.79, 7.69, 28.76], [-1.94, 1.0, 28.58], [-2.26, 3.38, 27.21], [-4.31, 1.59, 27.12], [-5.93, 2.34, 25.69], [-2.44, 1.5, 26.75], [-12.01, 1.41, 26.2], [-6.44, 8.23, 26.27], [-2.86, 1.91, 24.92], [-13.38, 6.08, 43.28], [-7.03, 6.32, 42.19], [-4.32, 6.65, 42.22], [-5.82, 7.6, 41.36], [-13.95, 6.64, 41.57], [-5.43, 4.5, 40.94], [-2.71, 4.8, 40.97], [-14.56, 7.19, 39.75], [-5.78, 6.83, 39.56], [-4.24, 4.99, 38.46], [-12.96, 5.28, 38.45], [-3.01, 6.42, 37.86], [-6.35, 7.46, 37.81], [-4.52, 7.51, 37.2], [-6.5, 5.63, 37.19], [-4.98, 3.74, 36.03], [-2.89, 5.62, 35.95], [-14.74, 8.03, 34.79], [-5.27, 6.13, 34.78], [-6.78, 7.27, 34.15], [-3.43, 6.2, 34.16], [-13.07, 6.25, 33.54], [-3.58, 4.37, 33.53], [-3.97, 6.76, 32.37], [-6.66, 6.5, 32.28], [-5.13, 4.62, 31.13], [-2.34, 4.87, 31.11], [-3.86, 5.95, 30.43], [-7.2, 7.08, 30.52], [-5.37, 7.12, 29.89], [-14.09, 7.41, 29.86], [-5.8, 3.36, 28.74], [-3.62, 5.23, 28.5], [-4.18, 7.53, 27.43], [-6.19, 5.67, 27.62], [-7.6, 6.84, 27.0], [-4.45, 5.71, 26.78], [-2.63, 5.79, 26.04], [-4.62, 3.93, 25.97], [-5.52, 6.22, 25.26], [-8.6, 8.23, 43.28], [-13.72, 8.46, 42.19], [-7.19, 0.22, 42.22], [-8.68, 1.17, 41.36], [-5.35, 0.21, 41.57], [-12.12, 6.65, 40.94], [-9.4, 6.95, 40.97], [-5.96, 0.76, 39.75], [-8.65, 0.4, 39.56], [-10.93, 7.13, 38.46], [-8.18, 7.43, 38.45], [-5.87, -0.01, 37.86], [-9.22, 1.03, 37.81], [-7.39, 1.08, 37.2], [-13.19, 7.77, 37.19], [-11.67, 5.88, 36.03], [-9.58, 7.77, 35.95], [-6.14, 1.6, 34.79], [-11.95, 8.28, 34.78], [-9.64, 0.84, 34.15], [-10.12, 8.34, 34.16], [-8.29, 8.39, 33.54], [-10.27, 6.51, 33.53], [-6.84, 0.33, 32.37], [-9.53, 0.07, 32.28], [-11.82, 6.76, 31.13], [-9.03, 7.01, 31.11], [-10.54, 8.14, 30.47], [-10.07, 0.65, 30.52], [-8.25, 0.66, 29.86], [-5.49, 0.97, 29.84], [-12.51, 5.54, 28.74], [-10.57, 7.37, 28.53], [-6.76, 1.22, 27.17], [-12.79, 7.95, 27.24], [-10.58, 0.4, 27.0], [-10.91, 7.95, 26.69], [-9.07, 7.82, 26.11], [-11.32, 6.13, 26.08], [-7.25, 0.08, 24.89], [-6.69, 3.94, 43.28], [-11.8, 4.17, 42.19], [-9.1, 4.51, 42.22], [-10.6, 5.46, 41.36], [-7.27, 4.49, 41.57], [-10.21, 2.36, 40.94], [-7.49, 2.66, 40.97], [-7.87, 5.05, 39.75], [-10.56, 4.68, 39.56], [-9.02, 2.84, 38.46], [-6.27, 3.14, 38.45], [-7.79, 4.27, 37.86], [-11.13, 5.31, 37.81], [-9.3, 5.37, 37.2], [-11.28, 3.49, 37.19], [-9.76, 1.59, 36.03], [-7.67, 3.48, 35.95], [-8.05, 5.88, 34.79], [-10.04, 3.99, 34.78], [-11.55, 5.13, 34.15], [-8.21, 4.05, 34.16], [-6.38, 4.11, 33.54], [-8.36, 2.23, 33.53], [-8.75, 4.62, 32.37], [-11.44, 4.36, 32.28], [-9.91, 2.48, 31.13], [-7.12, 2.73, 31.11], [-8.62, 3.85, 30.52], [-11.98, 4.94, 30.51], [-10.14, 4.97, 29.89], [-7.4, 5.27, 29.89], [-10.64, 1.24, 28.76], [-8.48, 3.0, 28.71], [-8.94, 5.45, 27.5], [-11.01, 3.62, 27.57], [-12.49, 4.82, 26.88], [-9.15, 3.59, 26.99], [-7.33, 3.63, 26.33], [-9.32, 1.78, 26.29], [-9.94, 4.17, 25.35]], "largest_force_eV_per_A": 0.076}, "notes_on_the_results": {"warnings": ["ZnPtF₆'s bare levels, and so the dipole, are those of its partly filled plane, and may be far from a real surface's. So may the line-up, where the crystals hardly bond."]}, "run_times": ["structure search with the learned potential PET-MAD and D3 (314 atoms): 1,168 s on 16 vCPUs (AMD EPYC).", "r²SCAN+rVV10 potentials and edges of a bulk crystal in our DFT code, 2 runs (7 to 8 atoms): 7 s each on 16 vCPUs (AMD EPYC).", "HSE06 band edges of a bulk crystal in our DFT code, 2 runs (7 to 8 atoms): 10 to 16 s each on 16 vCPUs (AMD EPYC, Intel Xeon).", "r²SCAN+rVV10 relaxation of a slab in our DFT code, 4 runs (154 to 314 atoms): 100 to 3,769 s each on 16 vCPUs (AMD EPYC, Intel Xeon).", "r²SCAN+rVV10 single point of a slab in our DFT code (314 atoms): 545 s on 60 vCPUs (Intel Xeon).", "r²SCAN+rVV10 single point of a slab in our DFT code, 2 runs (154 to 160 atoms): 132 to 165 s each on 16 vCPUs (Intel Xeon)."]}